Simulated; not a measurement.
{"material": "I4/mmm MoSi₂(001) on Pnma GeS(100)", "family": "metals on semiconductors and insulators", "design": {"substrate": "GeS", "film": "MoSi2", "fit": 1}, "method": "One abrupt interface between two stoichiometric slabs in vacuum, at 0 K, with the film strained to the substrate. Indices are on the axes of each space group's standard setting. Each crystal was relaxed beforehand in r²SCAN+rVV10 in VASP. The learned potential PET-MAD ranked its faces and endings, and with D3 chose the arrangement, and but for magnetic metals and some other magnets set the film's thinning and inner displacements and each slab's far face, which DFT holds as they are. r²SCAN+rVV10 in our DFT code (PAW, 480 eV, dipole correction) relaxed up to 6 Å on each side of the interface, and the same atoms of each slab alone, for up to three pairs of endings. The values are those of the pair with the highest work of separation less the cost of its two cuts, which is the potential's less what the bare slabs gain in DFT. Band edges are those of the unstrained bulk crystals in HSE06, plus any spin–orbit shift from r²SCAN in VASP, lined up by the atoms' potentials in each slab's middle, and followed to the interface along any field there.", "check_against_measurements": {"summary": "The barriers were compared with published measurements on 249 pairs, whatever face was measured and with a pair's two barriers related by its measured gap, and were 0.45 eV off for electrons and 0.53 for holes (root mean square), with the largest misses on wide gaps. Their differences between two substrates under one metal beat predicting none, though for electrons only narrowly without the gaps of over 5 eV, but those between two metals on one substrate didn't: they were 0.44 eV off against 0.38, though 70% of those measured at 0.2 eV or more had the right sign. The works were compared with those of 62 pairs, mostly from liquid drops on ceramics or glass and then raised by 28% (the median by which the solid metals' calculated surface energies exceed their liquids' measured surface tensions), and were 0.76 J/m² too high on average, most of all on nitrides, SiC and diamond, and their differences were worse than predicting none (1.04 against 0.54 J/m²). The dipole is unchecked. Where two metals' barriers were calculated to differ by 0.65 eV or more, the measured difference was typically a third of that, so a ranking of metals is the calculation's, and may not hold in real contacts. The 25 electron barriers that were calculated at 0.6 eV or less, with 1.5 eV or more for holes, were 0.5 eV too low on average. About a fifth of the library was added after this comparison: most of its magnets, ordered alloys and semimetals, every crystal of over 24 atoms, and those with Pr, Nd or a noble gas. Eleven electron barriers with those metals, seven of them Cr's, were then 0.77 eV off, or 0.43 without Cr on BN, which was 2.2 eV too low. Three more were stopped unfinished.", "properties": {"electron barrier": {"bar": "missed, with an error in a change of substrate of 0.63 eV, against a bar of 0.40 and 1.31 for predicting no change", "least_change_taken_as_resolved": "0.65 eV"}, "hole barrier": {"bar": "missed, with an error in a change of substrate of 0.80 eV, against a bar of 0.40 and 1.71 for predicting no change", "least_change_taken_as_resolved": "0.8 eV"}}, "failed": {"a barrier's change between two metals on one substrate": "an error of 0.44 eV, against a bar of 0.40 and 0.38 for predicting no change", "work of separation": "an error in a change of 1.04 J/m², against a bar of 0.45 and 0.54 for predicting no change"}}, "known_limit": "Against measurements of liquid metals on crystals with a gap, this method's works of separation did worse than predicting no change. They are those of ideal, clean faces, and can be many times the measured ones, above all on diamond, SiC and nitrides.", "warnings": ["Nothing tests how far the two crystals would react in time, or whether this interface could be grown. Other faces, endings or oxygen contents can give very different values."], "substrate": {"formula": "GeS", "space_group": "Pnma", "lattice_lengths_A": [10.519, 3.602, 4.409], "face": "(100)", "cells_in_the_ending": 1, "outer_planes_before_relaxing": "GeS, GeS at 2.5 Å", "on_the_relaxed_bare_face": "each element's outermost atom lies at a depth of 0.0 Å for Ge and 0.3 Å for S", "hse06_gap_eV": 1.69, "r2scan_rvv10_gap_without_spin_orbit_coupling_eV": 1.3, "spin_orbit_coupling_included": true, "bare_ionisation_energy_eV": 5.16, "bare_electron_affinity_eV": 3.47}, "film": {"formula": "MoSi2", "space_group": "I4/mmm", "lattice_lengths_A": [3.198, 3.198, 7.817], "face": "(001)", "cells_in_the_ending": 1, "outer_planes_before_relaxing": "Si, Mo at 1.3 Å, Si at 2.6 Å", "on_the_relaxed_bare_face": "each element's outermost atom lies at a depth of 0.0 Å for Si and 1.2 Å for Mo", "note": "The lattice lengths are the unstrained crystal's, and the bare levels the strained film's.", "bare_work_function_eV": 4.63}, "fit": "8 cells of MoSi₂(001) on 5 of GeS(100), with [110] along [001], in 79.4 Å² and 172 atoms; the film is strained by −0.4% and −2.5% in the plane and +0.9% along its normal", "values": {"electron_barrier_eV": 0.65, "hole_barrier_eV": 1.04, "work_of_separation_J_per_m2": 0.97, "shortest_distance_across_A": 2.23, "interface_dipole_eV": 0.51}, "standard_errors": {}, "definitions": {"electron_barrier_eV": "The substrate's conduction edge less the Fermi level.", "hole_barrier_eV": "The Fermi level less the substrate's valence edge.", "work_of_separation_J_per_m2": "The energy to part the interface into two relaxed slabs, with the film still strained.", "shortest_distance_across_A": "The shortest distance between an atom of the substrate and one of the film.", "interface_dipole_eV": "How far joining raises the film's levels against the substrate's, from where a common vacuum level puts them."}, "search": ["the learned potential PET-MAD, with D3's dispersion, relaxed 32 placings, and has a work of separation of 0.77 J/m² for this one", "GeS ends, before relaxing and in one cell of its face, in GeS, GeS at 2.5 Å", "MoSi₂ ends, before relaxing and in one cell of its face, in Si, Mo at 1.3 Å, Si at 2.6 Å"], "other_endings": [], "bonding": "shortest distance across 2.23 Å (Si–S, the film's atom first); contacts within 1.17 times their covalent radii and 0.7 Å of both atoms' shortest: Si–S 2.5 per nm² at 2.23–2.24 Å, Si–Ge 6.3 per nm² at 2.42–2.63 Å", "structure": {"cell_A": [[0.0, 4.409, 0.0], [-18.01, 0.0, 0.0], [0.0, 0.0, 50.4]], "symbols": "Ge S S Ge Ge S S Ge Ge S S Ge Ge S S Ge Ge S S Ge Ge S S Ge Ge S S Ge Ge S S Ge Ge S S Ge Ge S S Ge Ge S S Ge Ge S S Ge Ge S S Ge Ge S S Ge Ge S S Ge Ge S S Ge Ge S S Ge Ge S S Ge Ge S S Ge Ge S S Ge Ge S S Ge Ge S S Ge Ge S S Ge Ge S S Ge Ge S S Ge Si Mo Si Si Mo Si Si Mo Si Si Mo Si Si Mo Si Si Mo Si Si Mo Si Si Mo Si Si Mo Si Si Mo Si Si Mo Si Si Mo Si Si Mo Si Si Mo Si Si Mo Si Si Mo Si Si Mo Si Si Mo Si Si Mo Si Si Mo Si Si Mo Si Si Mo Si Si Mo Si Si Mo Si", "substrate_atoms": 100, "positions_from_the_learned_potential_A": [[-11.71, 2.65, 6.88], [-13.51, 4.25, 7.2], [-11.7, 2.06, 9.23], [-13.5, 0.46, 9.53], [-11.71, 3.83, 12.25], [-13.51, 2.24, 12.54], [-11.71, 0.03, 14.61], [-13.51, 1.63, 14.91], [-11.71, 2.78, 17.51], [-13.51, 4.38, 17.8], [-11.71, 2.17, 19.87], [-13.51, 0.58, 20.17], [-11.71, 3.83, 22.77], [-13.51, 2.24, 23.06], [-11.71, 0.03, 25.13], [-13.51, 1.63, 25.43], [-11.77, 2.75, 28.04], [-13.48, 4.29, 28.39], [-11.63, 2.32, 30.38], [-13.86, 0.65, 31.44], [-8.11, 2.65, 6.88], [-9.9, 4.25, 7.2], [-8.1, 2.06, 9.23], [-9.9, 0.46, 9.53], [-8.1, 3.83, 12.25], [-9.91, 2.24, 12.54], [-8.1, 0.03, 14.61], [-9.91, 1.63, 14.91], [-8.1, 2.78, 17.51], [-9.91, 4.38, 17.8], [-8.1, 2.17, 19.87], [-9.91, 0.58, 20.17], [-8.1, 3.83, 22.77], [-9.91, 2.24, 23.06], [-8.1, 0.03, 25.13], [-9.91, 1.63, 25.43], [-8.16, 2.79, 28.2], [-9.82, 4.4, 28.43], [-8.2, 1.95, 30.94], [-10.34, 0.47, 30.76], [-4.5, 2.65, 6.88], [-6.3, 4.25, 7.2], [-4.5, 2.06, 9.23], [-6.3, 0.46, 9.53], [-4.5, 3.83, 12.25], [-6.3, 2.24, 12.54], [-4.5, 0.03, 14.61], [-6.3, 1.63, 14.91], [-4.5, 2.78, 17.51], [-6.3, 4.38, 17.8], [-4.5, 2.17, 19.87], [-6.3, 0.58, 20.17], [-4.5, 3.83, 22.77], [-6.3, 2.24, 23.06], [-4.5, 0.03, 25.13], [-6.3, 1.63, 25.43], [-4.5, 2.77, 28.13], [-6.29, 4.31, 28.67], [-4.37, 1.98, 30.95], [-6.3, 0.55, 30.98], [-0.9, 2.65, 6.88], [-2.7, 4.25, 7.2], [-0.9, 2.06, 9.23], [-2.7, 0.46, 9.53], [-0.9, 3.83, 12.25], [-2.7, 2.24, 12.54], [-0.9, 0.03, 14.61], [-2.7, 1.63, 14.91], [-0.9, 2.78, 17.51], [-2.7, 4.38, 17.8], [-0.9, 2.17, 19.87], [-2.7, 0.58, 20.17], [-0.9, 3.83, 22.77], [-2.7, 2.24, 23.06], [-0.9, 0.03, 25.13], [-2.7, 1.63, 25.43], [-0.86, 2.72, 27.98], [-2.77, 4.32, 28.4], [-0.93, 2.15, 30.37], [-2.45, 0.44, 30.79], [-15.31, 2.65, 6.88], [-17.11, 4.25, 7.2], [-15.31, 2.06, 9.23], [-17.11, 0.46, 9.53], [-15.31, 3.83, 12.25], [-17.11, 2.24, 12.54], [-15.31, 0.03, 14.61], [-17.11, 1.63, 14.91], [-15.31, 2.78, 17.51], [-17.11, 4.38, 17.8], [-15.31, 2.17, 19.87], [-17.11, 0.58, 20.17], [-15.31, 3.83, 22.77], [-17.11, 2.24, 23.06], [-15.31, 0.03, 25.13], [-17.11, 1.63, 25.43], [-15.22, 2.73, 28.03], [-17.14, 4.33, 28.26], [-15.45, 2.21, 30.42], [-17.07, 0.54, 30.68], [-17.53, 2.04, 43.52], [-17.54, 4.25, 42.24], [-17.54, 2.04, 40.99], [-17.54, 4.25, 39.68], [-17.54, 2.04, 38.39], [-17.54, 4.24, 37.1], [-17.54, 2.04, 35.79], [-17.56, 4.24, 34.53], [-17.53, 2.03, 33.27], [-4.03, 2.04, 43.52], [-4.03, 4.25, 42.24], [-4.03, 2.04, 40.99], [-4.03, 4.25, 39.68], [-4.03, 2.04, 38.39], [-4.03, 4.25, 37.11], [-4.03, 2.05, 35.82], [-4.05, 4.25, 34.54], [-4.08, 2.06, 33.27], [-1.77, 4.25, 43.52], [-1.78, 2.04, 42.24], [-1.78, 4.25, 40.99], [-1.78, 2.04, 39.68], [-1.78, 4.25, 38.39], [-1.78, 2.04, 37.1], [-1.79, 4.25, 35.8], [-1.81, 2.05, 34.51], [-1.84, 4.25, 33.24], [-8.53, 2.04, 43.52], [-8.53, 4.25, 42.24], [-8.53, 2.04, 40.99], [-8.53, 4.25, 39.68], [-8.54, 2.04, 38.39], [-8.54, 4.25, 37.1], [-8.53, 2.05, 35.81], [-8.52, 4.25, 34.53], [-8.48, 2.06, 33.25], [-6.28, 4.25, 43.52], [-6.28, 2.04, 42.24], [-6.28, 4.25, 40.99], [-6.28, 2.04, 39.68], [-6.28, 4.25, 38.39], [-6.29, 2.04, 37.11], [-6.28, 4.24, 35.83], [-6.28, 2.03, 34.55], [-6.28, 4.21, 33.3], [-13.03, 2.04, 43.52], [-13.03, 4.25, 42.24], [-13.03, 2.04, 40.99], [-13.04, 4.25, 39.68], [-13.04, 2.04, 38.39], [-13.04, 4.25, 37.1], [-13.02, 2.04, 35.79], [-13.02, 4.24, 34.54], [-13.01, 2.09, 33.25], [-10.78, 4.25, 43.52], [-10.78, 2.04, 42.24], [-10.78, 4.25, 40.99], [-10.79, 2.04, 39.68], [-10.79, 4.25, 38.39], [-10.79, 2.04, 37.1], [-10.78, 4.25, 35.79], [-10.76, 2.05, 34.49], [-10.72, 4.27, 33.22], [-15.28, 4.25, 43.52], [-15.28, 2.04, 42.24], [-15.28, 4.25, 40.99], [-15.29, 2.04, 39.68], [-15.29, 4.25, 38.39], [-15.29, 2.03, 37.1], [-15.28, 4.23, 35.79], [-15.28, 2.02, 34.53], [-15.35, 4.18, 33.24]], "relaxed_positions_A": [[-11.71, 2.65, 6.88], [-13.51, 4.25, 7.2], [-11.7, 2.06, 9.23], [-13.5, 0.46, 9.53], [-11.71, 3.83, 12.25], [-13.51, 2.24, 12.54], [-11.71, 0.03, 14.61], [-13.51, 1.63, 14.91], [-11.71, 2.78, 17.51], [-13.51, 4.38, 17.8], [-11.71, 2.17, 19.87], [-13.51, 0.58, 20.17], [-11.71, 3.83, 22.77], [-13.51, 2.24, 23.06], [-11.71, 0.03, 25.13], [-13.51, 1.63, 25.43], [-11.74, 2.81, 28.01], [-13.51, 4.32, 28.4], [-11.65, 2.22, 30.35], [-13.71, 0.94, 31.29], [-8.11, 2.65, 6.88], [-9.9, 4.25, 7.2], [-8.1, 2.06, 9.23], [-9.9, 0.46, 9.53], [-8.1, 3.83, 12.25], [-9.91, 2.24, 12.54], [-8.1, 0.03, 14.61], [-9.91, 1.63, 14.91], [-8.1, 2.78, 17.51], [-9.91, 4.38, 17.8], [-8.1, 2.17, 19.87], [-9.91, 0.58, 20.17], [-8.1, 3.83, 22.77], [-9.91, 2.24, 23.06], [-8.1, 0.03, 25.13], [-9.91, 1.63, 25.43], [-8.06, 3.13, 27.48], [-9.85, 4.42, 28.33], [-8.18, 2.02, 31.13], [-10.12, 0.54, 30.79], [-4.5, 2.65, 6.88], [-6.3, 4.25, 7.2], [-4.5, 2.06, 9.23], [-6.3, 0.46, 9.53], [-4.5, 3.83, 12.25], [-6.3, 2.24, 12.54], [-4.5, 0.03, 14.61], [-6.3, 1.63, 14.91], [-4.5, 2.78, 17.51], [-6.3, 4.38, 17.8], [-4.5, 2.17, 19.87], [-6.3, 0.58, 20.17], [-4.5, 3.83, 22.77], [-6.3, 2.24, 23.06], [-4.5, 0.03, 25.13], [-6.3, 1.63, 25.43], [-4.55, 3.12, 27.45], [-6.3, 4.55, 28.05], [-4.4, 2.04, 31.13], [-6.28, 0.43, 31.01], [-0.9, 2.65, 6.88], [-2.7, 4.25, 7.2], [-0.9, 2.06, 9.23], [-2.7, 0.46, 9.53], [-0.9, 3.83, 12.25], [-2.7, 2.24, 12.54], [-0.9, 0.03, 14.61], [-2.7, 1.63, 14.91], [-0.9, 2.78, 17.51], [-2.7, 4.38, 17.8], [-0.9, 2.17, 19.87], [-2.7, 0.58, 20.17], [-0.9, 3.83, 22.77], [-2.7, 2.24, 23.06], [-0.9, 0.03, 25.13], [-2.7, 1.63, 25.43], [-0.87, 2.82, 27.94], [-2.76, 4.41, 28.29], [-0.99, 2.23, 30.32], [-2.51, 0.52, 30.78], [-15.31, 2.65, 6.88], [-17.11, 4.25, 7.2], [-15.31, 2.06, 9.23], [-17.11, 0.46, 9.53], [-15.31, 3.83, 12.25], [-17.11, 2.24, 12.54], [-15.31, 0.03, 14.61], [-17.11, 1.63, 14.91], [-15.31, 2.78, 17.51], [-17.11, 4.38, 17.8], [-15.31, 2.17, 19.87], [-17.11, 0.58, 20.17], [-15.31, 3.83, 22.77], [-17.11, 2.24, 23.06], [-15.31, 0.03, 25.13], [-17.11, 1.63, 25.43], [-15.31, 2.8, 28.03], [-17.13, 4.32, 28.34], [-15.37, 2.4, 30.48], [-17.09, 0.97, 31.16], [-17.52, 2.16, 43.66], [-17.52, 4.37, 42.39], [-17.52, 2.16, 41.14], [-17.53, 4.36, 39.82], [-17.53, 2.16, 38.54], [-17.52, 4.36, 37.21], [-17.53, 2.15, 35.88], [-17.55, 4.35, 34.62], [-17.51, 2.16, 33.32], [-4.01, 2.16, 43.66], [-4.01, 4.37, 42.39], [-4.01, 2.16, 41.14], [-4.02, 4.36, 39.82], [-4.02, 2.16, 38.54], [-4.01, 4.36, 37.23], [-4.02, 2.15, 35.93], [-4.04, 4.35, 34.65], [-4.1, 2.12, 33.34], [-1.76, 4.36, 43.66], [-1.76, 2.16, 42.39], [-1.76, 4.36, 41.14], [-1.77, 2.16, 39.82], [-1.77, 4.36, 38.54], [-1.76, 2.16, 37.21], [-1.77, 4.37, 35.88], [-1.78, 2.17, 34.56], [-1.88, 4.4, 33.28], [-8.51, 2.16, 43.66], [-8.52, 4.37, 42.39], [-8.52, 2.16, 41.14], [-8.52, 4.36, 39.82], [-8.52, 2.16, 38.54], [-8.52, 4.36, 37.23], [-8.52, 2.14, 35.93], [-8.5, 4.35, 34.65], [-8.45, 2.12, 33.34], [-6.26, 4.36, 43.66], [-6.27, 2.16, 42.39], [-6.26, 4.36, 41.14], [-6.27, 2.16, 39.82], [-6.27, 4.36, 38.54], [-6.27, 2.17, 37.24], [-6.27, 4.38, 35.94], [-6.27, 2.18, 34.7], [-6.27, 4.41, 33.39], [-13.02, 2.16, 43.66], [-13.02, 4.37, 42.39], [-13.02, 2.16, 41.14], [-13.02, 4.36, 39.82], [-13.02, 2.16, 38.54], [-13.02, 4.36, 37.21], [-13.02, 2.16, 35.89], [-12.98, 4.36, 34.64], [-13.03, 2.18, 33.34], [-10.77, 4.36, 43.66], [-10.77, 2.16, 42.39], [-10.77, 4.36, 41.14], [-10.77, 2.16, 39.82], [-10.77, 4.36, 38.54], [-10.78, 2.16, 37.22], [-10.76, 4.37, 35.89], [-10.76, 2.17, 34.57], [-10.68, 4.4, 33.29], [-15.27, 4.36, 43.66], [-15.27, 2.16, 42.39], [-15.27, 4.36, 41.14], [-15.27, 2.16, 39.82], [-15.27, 4.36, 38.54], [-15.28, 2.16, 37.21], [-15.27, 4.35, 35.89], [-15.27, 2.15, 34.62], [-15.25, 4.34, 33.32]], "largest_force_eV_per_A": 0.063}, "run_times": ["structure search with the learned potential PET-MAD and D3 (172 atoms): 340 s on 16 vCPUs (AMD EPYC).", "r²SCAN+rVV10 potentials and edges of a bulk crystal in our DFT code (8 atoms): 6 s on 16 vCPUs (Intel Xeon).", "HSE06 band edges of a bulk crystal in our DFT code (8 atoms): 6 s on 16 vCPUs (AMD EPYC).", "r²SCAN+rVV10 relaxation of a slab in our DFT code, 3 runs (72 to 172 atoms): 91 to 1,282 s each on 16 vCPUs (AMD EPYC).", "r²SCAN+rVV10 single point of a slab in our DFT code (172 atoms): 234 s on 60 vCPUs (Intel Xeon).", "r²SCAN+rVV10 single point of a slab in our DFT code, 2 runs (72 to 100 atoms): 59 to 204 s each on 16 vCPUs (AMD EPYC)."]}